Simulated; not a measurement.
{"series": "Selective deposition: Ru(chd)(CO)₃ [tricarbonyl(1,3-cyclohexadiene)ruthenium] on a layer of BuPO₃H₂ [butylphosphonic acid] on each surface", "what_changes": "the surface", "about": "These values are gathered from the members' own records, and the series may have further members that aren't given here. A pair of members is compared in the methods that have both. The methods disagree on it if two put it in opposite orders, each by more than any stated margin, and it's otherwise too close to tell if one is within that margin. Signs are counted likewise. A percentage is null where the mean size is within the margin. Agreement between methods doesn't show that they're right.", "quantities": [{"quantity": "the whole precursor's adsorption energy on the full layer, in eV", "methods_and_checks": ["Plane-wave PAW DFT on slabs in the DFT code. Learned potentials proposed the structures, r²SCAN+rVV10 converged them, and any other method is a single point on those. Energies have no zero-point terms. Each member has the fastest of its searched reactions, by transition-state theory at 250 °C and 10 Pa, so the sort can change along the series. A product can fall back until its by-product leaves, or until a further step uses it up, which is assumed to take a second. An H atom that splits off an arriving molecule on a metal is assumed not to return. The layer is one packing in a small periodic cell, on an ideal slab, and a missing molecule repeats in every cell. A real layer has a range of gaps, and boundaries and dirt, and can spread aside to make room. A co-reactant can also change it, as by hydrolysing a silane's remaining ligands. So these numbers don't say whether a real film grows. No barrier in a layer has been checked against a measurement. Forty cases on layers were searched again, from another seed and with twice the effort. In r²SCAN+rVV10, 76 bound states moved by 0.06 eV on average (5% of the binding), and three were lower by 0.2 to 0.9 eV. 126 reactions' tops moved by 0.15 eV (13% of their mean distance from the gas's level): 12 were lower by 0.2 to 1.3 eV, and 14 higher by 0.2 to 1.0. So the fastest rate at 250 °C moved over a hundredfold on 17 of 75 faces. Both searches share their potentials and their rules for sites, and can miss the same path. These are calculated steps on ideal slabs, and no forecast of whether or where a film grows, even where the methods agree. A rule that we built on such steps called 22 of 50 published cases of selective deposition rightly (44%), where always saying “no selectivity” gets 25."], "members": [{"member": "amorphous SiO₂ with 4.1 OH per nm²", "r²SCAN+rVV10": -0.77, "rev-vdW-DF2": -0.68, "optB88-vdW": -1.0, "HSE06-D3(BJ)": -0.76, "ωB97M-V": -0.83}, {"member": "methylated amorphous SiO₂ (a model of SiOCH), with 2.8 Si–CH₃ and 1.4 OH per nm²", "r²SCAN+rVV10": -0.68, "rev-vdW-DF2": -0.6, "optB88-vdW": -0.89, "HSE06-D3(BJ)": -0.75, "ωB97M-V": -0.75}]}, {"quantity": "the energy of the fastest reaction's top on the full layer, from the reactants, in eV", "methods_and_checks": ["Plane-wave PAW DFT on slabs in the DFT code. Learned potentials proposed the structures, r²SCAN+rVV10 converged them, and any other method is a single point on those. Energies have no zero-point terms. Each member has the fastest of its searched reactions, by transition-state theory at 250 °C and 10 Pa, so the sort can change along the series. A product can fall back until its by-product leaves, or until a further step uses it up, which is assumed to take a second. An H atom that splits off an arriving molecule on a metal is assumed not to return. The layer is one packing in a small periodic cell, on an ideal slab, and a missing molecule repeats in every cell. A real layer has a range of gaps, and boundaries and dirt, and can spread aside to make room. A co-reactant can also change it, as by hydrolysing a silane's remaining ligands. So these numbers don't say whether a real film grows. No barrier in a layer has been checked against a measurement. Forty cases on layers were searched again, from another seed and with twice the effort. In r²SCAN+rVV10, 76 bound states moved by 0.06 eV on average (5% of the binding), and three were lower by 0.2 to 0.9 eV. 126 reactions' tops moved by 0.15 eV (13% of their mean distance from the gas's level): 12 were lower by 0.2 to 1.3 eV, and 14 higher by 0.2 to 1.0. So the fastest rate at 250 °C moved over a hundredfold on 17 of 75 faces. Both searches share their potentials and their rules for sites, and can miss the same path. These are calculated steps on ideal slabs, and no forecast of whether or where a film grows, even where the methods agree. A rule that we built on such steps called 22 of 50 published cases of selective deposition rightly (44%), where always saying “no selectivity” gets 25."], "members": [{"member": "amorphous SiO₂ with 4.1 OH per nm²", "note": "[C₄H₁₀O₃P]* + Ru(chd)(CO)₃ → [C₄H₁₀O₃P]Ru(chd)(CO)₂* + CO, where the inhibitor's group is in square brackets. Its top is a constrained structure, and no saddle.", "r²SCAN+rVV10": 1.04, "rev-vdW-DF2": 1.25, "optB88-vdW": 0.73, "HSE06-D3(BJ)": 1.1, "ωB97M-V": 0.65}, {"member": "methylated amorphous SiO₂ (a model of SiOCH), with 2.8 Si–CH₃ and 1.4 OH per nm²", "note": "[C₄H₁₀O₃P]* + Ru(chd)(CO)₃ → [C₄H₁₀O₃P]Ru(chd)(CO)₂* + CO, where the inhibitor's group is in square brackets.", "r²SCAN+rVV10": 1.91, "rev-vdW-DF2": 1.89, "optB88-vdW": 1.53, "HSE06-D3(BJ)": 1.86, "ωB97M-V": 1.75}]}, {"quantity": "the whole precursor's adsorption energy on the layer with one molecule missing, in eV", "methods_and_checks": ["Plane-wave PAW DFT on slabs in the DFT code. Learned potentials proposed the structures, r²SCAN+rVV10 converged them, and any other method is a single point on those. Energies have no zero-point terms. Each member has the fastest of its searched reactions, by transition-state theory at 250 °C and 10 Pa, so the sort can change along the series. A product can fall back until its by-product leaves, or until a further step uses it up, which is assumed to take a second. An H atom that splits off an arriving molecule on a metal is assumed not to return. The layer is one packing in a small periodic cell, on an ideal slab, and a missing molecule repeats in every cell. A real layer has a range of gaps, and boundaries and dirt, and can spread aside to make room. A co-reactant can also change it, as by hydrolysing a silane's remaining ligands. So these numbers don't say whether a real film grows. No barrier in a layer has been checked against a measurement. Forty cases on layers were searched again, from another seed and with twice the effort. In r²SCAN+rVV10, 76 bound states moved by 0.06 eV on average (5% of the binding), and three were lower by 0.2 to 0.9 eV. 126 reactions' tops moved by 0.15 eV (13% of their mean distance from the gas's level): 12 were lower by 0.2 to 1.3 eV, and 14 higher by 0.2 to 1.0. So the fastest rate at 250 °C moved over a hundredfold on 17 of 75 faces. Both searches share their potentials and their rules for sites, and can miss the same path. These are calculated steps on ideal slabs, and no forecast of whether or where a film grows, even where the methods agree. A rule that we built on such steps called 22 of 50 published cases of selective deposition rightly (44%), where always saying “no selectivity” gets 25."], "members": [{"member": "amorphous SiO₂ with 4.1 OH per nm²", "r²SCAN+rVV10": -0.84, "rev-vdW-DF2": -0.72, "optB88-vdW": -1.11, "HSE06-D3(BJ)": -0.86, "ωB97M-V": -0.94}]}, {"quantity": "the energy of the fastest reaction's top on the layer with one molecule missing, from the reactants, in eV", "methods_and_checks": ["Plane-wave PAW DFT on slabs in the DFT code. Learned potentials proposed the structures, r²SCAN+rVV10 converged them, and any other method is a single point on those. Energies have no zero-point terms. Each member has the fastest of its searched reactions, by transition-state theory at 250 °C and 10 Pa, so the sort can change along the series. A product can fall back until its by-product leaves, or until a further step uses it up, which is assumed to take a second. An H atom that splits off an arriving molecule on a metal is assumed not to return. The layer is one packing in a small periodic cell, on an ideal slab, and a missing molecule repeats in every cell. A real layer has a range of gaps, and boundaries and dirt, and can spread aside to make room. A co-reactant can also change it, as by hydrolysing a silane's remaining ligands. So these numbers don't say whether a real film grows. No barrier in a layer has been checked against a measurement. Forty cases on layers were searched again, from another seed and with twice the effort. In r²SCAN+rVV10, 76 bound states moved by 0.06 eV on average (5% of the binding), and three were lower by 0.2 to 0.9 eV. 126 reactions' tops moved by 0.15 eV (13% of their mean distance from the gas's level): 12 were lower by 0.2 to 1.3 eV, and 14 higher by 0.2 to 1.0. So the fastest rate at 250 °C moved over a hundredfold on 17 of 75 faces. Both searches share their potentials and their rules for sites, and can miss the same path. These are calculated steps on ideal slabs, and no forecast of whether or where a film grows, even where the methods agree. A rule that we built on such steps called 22 of 50 published cases of selective deposition rightly (44%), where always saying “no selectivity” gets 25."], "members": [{"member": "amorphous SiO₂ with 4.1 OH per nm²", "note": "[C₄H₁₀O₃P]* + Ru(chd)(CO)₃ → [C₄H₁₀O₃P]Ru(chd)(CO)₂* + CO, where the inhibitor's group is in square brackets.", "r²SCAN+rVV10": 1.25, "rev-vdW-DF2": 1.23, "optB88-vdW": 0.83, "HSE06-D3(BJ)": 1.17, "ωB97M-V": 1.02}]}]}